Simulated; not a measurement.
{"series": "Adsorption of the compounds MCl5 on β-Si₃N₄(0001) with 6.0 F and 6.0 NH per nm²", "what_changes": "the central atom M", "about": "These values are gathered from the members' own records, and the series may have further members that aren't given here. A pair of members is compared in the methods that have both. The methods disagree on it if two put it in opposite orders, each by more than any stated margin, and it's otherwise too close to tell if one is within that margin. Signs are counted likewise. A percentage is null where the mean size is within the margin. Agreement between methods doesn't show that they're right.", "quantities": [{"quantity": "adsorption energy, in eV", "methods_and_checks": ["Plane-wave PAW DFT, with one adsorbate in a periodic slab's cell. A learned potential proposed the poses, r²SCAN+rVV10 relaxed the best, and the other functionals took its lowest structure, which they relaxed again on metals and left as it was elsewhere, so another form may be lower in them. Each value is for the lowest structure found in which the adsorbate stays whole, counted from the clean slab and the free adsorbate, and is negative for binding. A member that reacted in every start, or in effect in its lowest structure, is missing. Reactions weren't searched for and no barrier was calculated, so a member with no remark on a lower product may be only metastable too. Members can also differ in their cell, as each one's coverage shows, and unlike surfaces in their slab's thickness and in how fully they're ended."], "members": [{"member": "MoCl5", "note": "0.7 per nm²; Mo partly bonded to the surface's F at 2.56 Å, hydrogen-bonded; its class is unchecked against measurements", "r²SCAN+rVV10": -0.65, "rev-vdW-DF2": -0.48, "RPBE-D3": -0.49, "HSE06-D3": -0.75, "ωB97M-V": -0.72}, {"member": "TaCl5", "note": "0.7 per nm²; Ta bonded to the surface's F at 2.39 Å, hydrogen-bonded; its class is unchecked against measurements", "r²SCAN+rVV10": -0.76, "rev-vdW-DF2": -0.56, "RPBE-D3": -0.54, "HSE06-D3": -0.85, "ωB97M-V": -0.83}, {"member": "WCl5", "note": "0.7 per nm²; W bonded to the surface's F at 2.36 Å, hydrogen-bonded; its class is unchecked against measurements", "r²SCAN+rVV10": -0.67, "rev-vdW-DF2": -0.47, "RPBE-D3": -0.49, "HSE06-D3": -0.78, "ωB97M-V": -0.72}], "agreement": {"margin": 0.05, "all methods": {"on_each_member's_sign": {"agree": 3, "disagree": 0}, "on_each_pair's_order": {"agree": 0, "disagree": 0, "too_close_to_tell": 3}}, "rev-vdW-DF2 against r²SCAN+rVV10": {"on_each_member's_sign": {"agree": 3, "disagree": 0}, "on_each_pair's_order": {"agree": 2, "disagree": 0, "too_close_to_tell": 1}, "mean_difference": 0.19, "mean_absolute_difference_as_percent_of_the_mean_size": 27.4, "mean_absolute_difference_in_changes_between_members_as_percent_of_their_mean_size": 27.3}, "RPBE-D3 against r²SCAN+rVV10": {"on_each_member's_sign": {"agree": 3, "disagree": 0}, "on_each_pair's_order": {"agree": 0, "disagree": 0, "too_close_to_tell": 3}, "mean_difference": 0.187, "mean_absolute_difference_as_percent_of_the_mean_size": 26.9, "mean_absolute_difference_in_changes_between_members_as_percent_of_their_mean_size": 54.5}, "HSE06-D3 against r²SCAN+rVV10": {"on_each_member's_sign": {"agree": 3, "disagree": 0}, "on_each_pair's_order": {"agree": 2, "disagree": 0, "too_close_to_tell": 1}, "mean_difference": -0.1, "mean_absolute_difference_as_percent_of_the_mean_size": 14.4, "mean_absolute_difference_in_changes_between_members_as_percent_of_their_mean_size": 18.2}, "ωB97M-V against r²SCAN+rVV10": {"on_each_member's_sign": {"agree": 3, "disagree": 0}, "on_each_pair's_order": {"agree": 2, "disagree": 0, "too_close_to_tell": 1}, "mean_difference": -0.0633, "mean_absolute_difference_as_percent_of_the_mean_size": 9.1, "mean_absolute_difference_in_changes_between_members_as_percent_of_their_mean_size": 18.2}}}]}